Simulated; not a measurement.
{"property": "local vibrational modes of a defect", "host": "zinc-blende GaAs", "formula": "GaAs", "defect": "Cu on a site of Ga paired with an interstitial Li", "symbol": "Cu_Ga–Li_i", "charge": "0", "method": "Plane-wave PAW DFT in VASP 6.6.1, in the meta-GGA r²SCAN, was to relax the defect in a supercell, of 64 sites with a 2×2×2 k-mesh, and find its modes by finite displacements. The form and spin that it starts from were the lowest at this charge in HSE06, in a search of many sites, shapes and spins in our DFT code, on an earlier build, in which this charge is stable for some Fermi levels. That leaves out states whose carrier spreads into the host's bands. Such a search misses a lower form in about 4% of cases.", "no_result_in_r²SCAN_in_that_cell": "Its highest filled level and its lowest empty one nearly coincide. So it has no wavenumbers here, which doesn't show that the real defect lacks local modes.", "run_times": ["r²SCAN relaxation, force constants and local modes, in VASP, with no result: 1,470 s on 32 vCPUs (AMD EPYC)."]}